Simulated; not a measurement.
{"formula": "BeS", "space_group": "P6_3mc", "property": "lattice thermal conductivity", "of": {"temperature_K": 600}, "method": {"name": "the phonons' Boltzmann equation with three-phonon, four-phonon and isotope scattering, and wave-like tunnelling between branches, on forces from r²SCAN", "program": "The DFT code, phono3py 4.13 and FourPhonon 1.3, with our own scripts for the force constants", "known_error": "In our test of r²SCAN near 300 K on 44 crystals that are bonded in three dimensions, it lay typically 13% above single crystals' measured values and 50% above polycrystals', and one in ten was off by a factor of 2."}, "notes": ["The conductivity is a mean over directions, for the perfect lattice as it is at 0 K, whether or not that survives to this temperature.", "The force constants were fitted to the forces in 50 randomly displaced supercells, with Born charges found by perturbation theory with r²SCAN.", "The strongest bonds set the cubic forces' share, which says little of a loosely held atom.", "The carriers' medians are weighted by the heat that each mode carries, and that of the free path needn't be the product of the other two. These medians follow whichever modes still carry the heat, so more scattering can raise them.", "Branches are counted from the lowest at each wavevector.", "The phonons' mesh has 243 wavevectors, and a listed mode's share of the heat is that of all its equivalent wavevectors together. The modes nearest Γ also stand for the longer waves that the mesh misses, so their shares, and those of the lowest frequencies, depend on the mesh.", "Tunnelling between branches is in the conductivity, and is left out of the shares of the heat and of the medians.", "The grains' walls are taken to scatter every phonon.", "An element's sites are numbered in the order in which the structure lists them.", "Wavevectors q are in the reciprocal axes of the conventional cell.", "The remaining notes are on the crystal's structure and ground state.", "The gap in r²SCAN is typically 20 to 30% too narrow, by our tests."], "caution": "Some of these results are doubtful; see the notes after them.", "structure": {"cell": {"a": 3.442, "c": 39.393}, "sites": [["Be", "2a", 0, 0, 0], ["Be", "2a", 0, 0, 0.2141], ["Be", "2b", "1/3", "2/3", 0.0714], ["Be", "2b", "1/3", "2/3", 0.2855], ["Be", "2b", "1/3", "2/3", 0.4286], ["Be", "2b", "1/3", "2/3", 0.6428], ["Be", "2b", "1/3", "2/3", 0.857], ["S", "2a", 0, 0, 0.0535], ["S", "2a", 0, 0, 0.2677], ["S", "2b", "1/3", "2/3", 0.1249], ["S", "2b", "1/3", "2/3", 0.339], ["S", "2b", "1/3", "2/3", 0.4821], ["S", "2b", "1/3", "2/3", 0.6963], ["S", "2b", "1/3", "2/3", 0.9107]], "relaxed_in": "r²SCAN", "starting_structure": "a guess, made by putting other elements into another crystal's structure, and relaxing or resizing it with learned potentials"}, "values": {"conductivity_W_per_m_K": 41, "conductivity_by_axis_W_per_m_K": null, "isotopically_pure_conductivity_W_per_m_K": 42, "conductivity_in_100_nm_grains_W_per_m_K": 25, "frequency_below_which_heat_is_carried_in_100_nm_grains_cm-1": {"50%": 195, "90%": 285}, "percent_of_heat_by_the_lowest_three_branches_in_100_nm_grains": 15, "lattice_thermal_diffusivity_mm2_per_s": 16, "isochoric_heat_capacity_MJ_per_m3_K": 2.63, "heat_carriers": {"median_free_path_nm": 51, "median_speed_km_per_s": 4.6, "median_lifetime_ps": 11, "percent_of_heat_capacity_that_carries_half_the_heat": 3.6}, "frequency_below_which_heat_is_carried_cm-1": {"50%": 148, "90%": 266}, "percent_of_heat_by_frequency_cm-1": {"0 to 100": 24, "100 to 150": 27, "150 to 200": 15, "200 to 250": 20, "250 to 300": 10, "over 300": 5}, "percent_of_heat_by_branch": {"1": 11, "2": 8, "3": 5, "4": 5, "5": 5, "6": 5, "7 to 84": 62}, "modes_that_carry_the_most_heat": [{"branch": 1, "at": "q = (1/9, 0, 1/3)", "equivalent_wavevectors": 12, "frequency_cm-1": 65, "speed_km_per_s": 5.0, "lifetime_ps": 44, "percent_of_heat": 3.8}, {"branch": 10, "at": "q = (1/9, 0, 1/3)", "equivalent_wavevectors": 12, "frequency_cm-1": 115, "speed_km_per_s": 8.5, "lifetime_ps": 14, "percent_of_heat": 3.5}, {"branch": 2, "at": "q = (1/9, 0, 1/3)", "equivalent_wavevectors": 12, "frequency_cm-1": 67, "speed_km_per_s": 4.9, "lifetime_ps": 38, "percent_of_heat": 3.0}, {"branch": 1, "at": "q = (1/9, 0, 0)", "equivalent_wavevectors": 6, "frequency_cm-1": 62, "speed_km_per_s": 4.8, "lifetime_ps": 50, "percent_of_heat": 2.2}, {"branch": 9, "at": "q = (1/9, 0, 0)", "equivalent_wavevectors": 6, "frequency_cm-1": 112, "speed_km_per_s": 8.4, "lifetime_ps": 14, "percent_of_heat": 1.8}, {"branch": 2, "at": "q = (1/9, 0, 0)", "equivalent_wavevectors": 6, "frequency_cm-1": 65, "speed_km_per_s": 4.8, "lifetime_ps": 41, "percent_of_heat": 1.8}, {"branch": 6, "at": "q = (0, 0, 1/3)", "equivalent_wavevectors": 2, "frequency_cm-1": 54, "speed_km_per_s": 9.5, "lifetime_ps": 70, "percent_of_heat": 1.5}, {"branch": 11, "at": "q = (1/9, 0, 1/3)", "equivalent_wavevectors": 12, "frequency_cm-1": 122, "speed_km_per_s": 8.3, "lifetime_ps": 15, "percent_of_heat": 1.5}], "heat_capacity_weighted_anharmonic_linewidth_percent_of_frequency": 0.91, "cubic_forces_at_classical_thermal_displacements_percent_of_harmonic": 21, "four_phonon_percent_of_heat_carrying_phonons_scattering": 10, "tunnelling_percent_of_conductivity": 4}, "ground_state": {"method": "r²SCAN", "program": "dft", "energy_above_hull_meV_per_atom": 0, "magnetic_order": "none"}, "notes_on_the_results": {"notes": ["The values by direction aren't settled, since the mesh of phonons is too coarse for them.", "The conductivity would be 13% higher without four-phonon scattering, and 5% lower in the relaxation-time approximation.", "Tunnelling isn't calculated again for the mean values without four-phonon scattering, with one isotope of each element and in grains, but is held at 1.8 W/(m K).", "By the fitted force constants, the lowest optical mode at Γ is 42 cm⁻¹, moving the atoms mostly perpendicular to c, with 78% of its kinetic energy on S (22% on S3 and 19% on S6) and 22% on Be; and the lowest mode of the waves that double the cell, at A, is 21 cm⁻¹, moving the atoms mostly perpendicular to c, with 78% of its kinetic energy on S (11% on S1 and 11% on S2) and 22% on Be. Under 40 cm⁻¹ the fit can be off by tens of cm⁻¹, and can hide a weak instability.", "In its harmonic spectrum, by frozen waves, a mode at Γ or on the zone's boundary is too soft, beside the calculation's noise, to be sure of its frequency or that it's real."]}, "run_times": {"this_property": ["Drawing of randomly displaced supercells: 3 s on 4 vCPUs (Intel Xeon).", "r²SCAN single point, 54 runs: from 11 s (84 atoms, 9 k-points) to 46 s (140 atoms, 10 k-points) on 16 vCPUs (AMD EPYC), summing to 19 min.", "r²SCAN DFPT permittivity and Born charges with their ground state (28 atoms, 49 k-points, further k-points of its own for the field's response): 36 s on 16 vCPUs (AMD EPYC).", "phono3py and FourPhonon, phonon Boltzmann transport with three-phonon scattering and randomly sampled four-phonon processes, after a fit of force constants to given forces (28 atoms, 243 three-phonon q-points): 8.2 min on 16 vCPUs (AMD EPYC).", "Together these used 7.5 vCPU-hours."]}}